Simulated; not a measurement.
{"material": "amorphous Si₁₆Ge₈S₄₉.₄Se₂₆.₆", "family": "chalcogenide glasses", "design": {"Ge": 8, "As": 0, "Sb": 0, "Si": 16, "Ga": 0, "chalcogens": {"S": 65, "Se": 35}}, "nominal_atomic_percent": {"Si": 16, "Ge": 8, "S": 49.4, "Se": 26.6}, "method": "One small cell of this glass, which a learned potential quenched from the melt. r²SCAN-D3 in the DFT code relaxed the atoms without spin, in a cell whose volume the potential had set, and HSE06 was run on the result. A gap lies between a cell's highest filled and lowest empty levels at Γ. The gap without tail states leaves about four orbitals per hundred atoms out of each band. The formation energy is from the elements' crystals, with no correction. The quench is many orders of magnitude faster than any real melt's, and the glass has no hydrogen or pores, so a deposited film may be denser or lighter. This composition may crystallise or unmix when it is really melted. In tests r²SCAN-D3 lowered the potential's resting cells by 20 to 75 meV/atom, so the potential's structures are approximate.", "check_against_measurements": "None of these values has been checked against measurements.", "atoms_in_the_cell": {"Ge": 6, "S": 39, "Se": 21, "Si": 13}, "shows_crystalline_order": false, "formation_energy_ev_per_atom": -0.314, "r2scan_gap_ev": 0.186, "r2scan_gap_without_tail_states_ev": 2.467, "hse06_gap_ev": 0.3, "hse06_gap_without_tail_states_ev": 3.161, "relaxation": {"converged": true, "steps": 14, "energy_change_ev": -2.249, "largest_force_left_ev_per_angstrom": 0.051}, "structure_from_the_learned_potential": {"cubic_cell_side_angstrom": 13.601, "positions_angstrom": {"Ge": [[8.55, 9.274, 8.122], [5.962, 4.604, 8.113], [12.994, 12.411, 9.963], [12.1, 2.702, 4.591], [6.076, 0.965, 0.983], [5.154, 9.411, 7.864]], "S": [[4.744, 5.326, 12.946], [5.98, 3.597, 10.249], [4.14, 3.166, 7.661], [12.374, 10.989, 11.581], [13.487, 3.905, 3.304], [11.273, 3.953, 6.284], [10.361, 5.48, 5.318], [12.964, 6.316, 0.862], [11.706, 12.302, 8.14], [1.846, 9.793, 12.946], [8.33, 10.989, 2.025], [5.047, 2.794, 1.761], [5.345, 12.714, 2.036], [2.683, 2.336, 10.72], [1.807, 9.375, 7.218], [8.299, 1.155, 0.961], [6.846, 8.003, 7.419], [4.897, 4.714, 4.496], [9.174, 0.635, 6.011], [10.715, 1.822, 3.071], [7.959, 4.338, 12.989], [0.494, 3.273, 7.982], [0.542, 8.214, 10.302], [7.918, 3.329, 3.852], [1.465, 11.593, 9.809], [7.794, 11.212, 8.97], [3.356, 13.121, 2.169], [9.412, 4.958, 9.816], [6.902, 7.037, 10.912], [3.604, 9.185, 6.239], [1.932, 0.41, 7.858], [0.636, 8.106, 3.988], [10.239, 4.9, 1.886], [9.936, 8.385, 9.63], [5.858, 0.752, 12.368], [2.325, 2.429, 4.911], [5.756, 1.242, 4.992], [13.042, 0.908, 5.53], [3.391, 11.169, 12.853]], "Se": [[8.847, 12.067, 12.204], [9.156, 1.57, 10.842], [12.073, 6.79, 4.493], [4.124, 9.064, 9.961], [9.957, 13.587, 4.03], [13.587, 9.468, 2.483], [11.547, 3.819, 12.306], [13.044, 1.063, 10.655], [6.046, 11.616, 7.706], [10.054, 7.397, 12.745], [11.619, 10.534, 3.28], [1.602, 4.035, 11.655], [7.811, 3.002, 7.574], [2.178, 5.898, 6.098], [2.54, 13.02, 0.084], [11.993, 10.209, 7.484], [2.567, 6.056, 8.457], [3.177, 5.779, 11.39], [10.004, 9.767, 6.29], [10.087, 9.648, 1.723], [7.388, 10.873, 0.032]], "Si": [[3.432, 3.991, 5.878], [6.438, 5.068, 11.652], [9.401, 3.708, 11.551], [9.033, 6.835, 10.764], [1.176, 1.754, 9.328], [7.648, 2.075, 5.558], [12.166, 5.438, 2.625], [5.835, 2.954, 3.725], [1.068, 1.827, 6.526], [11.118, 5.599, 0.066], [0.697, 10.164, 11.153], [2.235, 8.249, 9.002], [7.988, 0.561, 12.527]]}}, "structure_relaxed_by_dft": {"cubic_cell_side_angstrom": 13.601, "positions_angstrom": {"Ge": [[8.483, 9.436, 8.285], [5.625, 4.772, 8.045], [13.072, 12.192, 10.271], [12.002, 2.647, 4.604], [6.102, 0.8, 0.867], [5.145, 9.211, 7.817]], "S": [[4.728, 5.816, 12.992], [5.88, 3.992, 10.21], [4.22, 3.045, 7.47], [12.505, 10.627, 11.775], [13.334, 3.93, 3.352], [11.186, 3.995, 6.27], [10.702, 5.673, 5.344], [13.198, 6.179, 0.936], [11.732, 12.565, 8.546], [2.107, 9.344, 12.806], [8.369, 10.917, 1.703], [4.805, 2.496, 1.522], [5.536, 12.526, 2.001], [3.011, 1.961, 10.522], [1.924, 9.083, 7.045], [8.299, 1.171, 0.827], [6.985, 7.998, 7.416], [4.326, 4.57, 4.122], [9.046, 1.185, 5.956], [10.637, 1.864, 3.031], [7.808, 4.479, 12.992], [0.325, 3.015, 8.264], [0.492, 7.942, 10.103], [7.615, 3.56, 3.475], [1.482, 11.298, 9.838], [7.332, 11.016, 9.409], [3.517, 12.681, 2.22], [9.586, 5.129, 9.944], [7.139, 7.36, 11.131], [3.746, 8.61, 6.174], [1.759, 0.137, 7.942], [0.696, 8.706, 3.388], [10.245, 5.547, 2.118], [10.036, 8.556, 9.611], [5.962, 0.426, 12.261], [2.068, 2.138, 5.06], [5.722, 1.392, 4.906], [12.761, 0.825, 5.665], [3.424, 10.947, 12.744]], "Se": [[9.372, 12.306, 12.015], [9.039, 1.782, 10.691], [12.626, 7.447, 4.318], [4.089, 8.737, 9.908], [9.58, 0.204, 4.06], [13.387, 9.941, 1.836], [11.299, 3.691, 12.769], [13.272, 0.79, 11.097], [5.866, 11.468, 7.818], [10.561, 7.528, 12.649], [11.748, 11.118, 3.03], [2.246, 3.19, 12.221], [7.768, 3.961, 7.095], [1.832, 5.557, 6.234], [2.647, 12.713, 0.159], [11.855, 10.69, 7.334], [2.676, 5.75, 8.423], [2.878, 5.411, 11.849], [9.719, 10.425, 6.481], [9.932, 9.675, 2.614], [8.138, 10.644, 13.134]], "Si": [[3.232, 3.764, 5.771], [6.39, 5.417, 11.66], [9.332, 3.837, 11.639], [9.23, 7.017, 10.86], [1.193, 1.495, 9.503], [7.482, 2.538, 5.356], [12.246, 5.721, 2.837], [5.576, 2.942, 3.456], [0.83, 1.623, 6.72], [11.242, 5.703, 0.232], [0.781, 9.802, 11.159], [2.22, 7.968, 8.852], [8.094, 0.564, 12.387]]}}, "run_times": ["a learned potential's quench at 0.5 K/ps in LAMMPS, 4 melts to a run, 4 runs (399 to 401 atoms): 3,884 to 4,084 s each on 4 vCPUs (Intel Xeon).", "a learned potential's quench of 6 small cells in LAMMPS (79 atoms): 173 s on 4 vCPUs (AMD EPYC).", "r²SCAN-D3 relaxation, 6 runs (79 to 83 atoms): 74 to 192 s each on 16 vCPUs (AMD EPYC).", "r²SCAN-D3 single point, 6 runs (79 to 83 atoms): 7 to 29 s each on 16 vCPUs (AMD EPYC, Intel Xeon).", "HSE06 single point, 6 runs (79 to 83 atoms): 19 to 78 s each on 16 vCPUs (AMD EPYC, Intel Xeon)."]}